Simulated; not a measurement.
{"formula": "Sr3P2S8", "space_group": "R-3c", "property": "Bader charges", "method": {"name": "r²SCAN+rVV10, with Bader's analysis of the density", "program": "our DFT code", "known_error": "In our tests on over 100 crystals, our DFT code's and VASP's mean charges of an element differed by 0.01 e in the median, and by about 0.3 e at most, in perchlorates, where our DFT code's match a calculation with all the electrons."}, "notes": ["A Bader charge is not an oxidation state: in a salt it's usually smaller, and in an alloy it also counts how the atoms share the space.", "Our own script averages the atoms' charges, and gives any maximum of the density on a bond between two like atoms of a non-metal or metalloid to those atoms.", "The remaining notes are on the crystal's structure and ground state.", "The gap in r²SCAN+rVV10 is typically 20 to 30% too narrow, by our tests."], "values": {"mean_charges_e": {"Sr": 1.58, "P": 1.57, "S": -0.98}, "mean_basin_volumes_Å3": {"Sr": 19.4, "P": 10.1, "S": 32.1}}, "structure": {"cell": {"a": 9.213, "c": 27.458}, "sites": [["Sr", "18e", 0.3184, 0, 0.25], ["P", "12c", 0, 0, 0.1588], ["S", "12c", 0, 0, 0.0833], ["S", "36f", 0.0357, 0.2253, 0.683]], "relaxed_in": "r²SCAN+rVV10", "starting_structure": "a guess, made by putting other elements into another crystal's structure, and relaxing or resizing it with learned potentials"}, "ground_state": {"method": "r²SCAN+rVV10", "program": "our DFT code", "energy_above_hull_meV_per_atom": 0, "magnetic_order": "none"}, "notes_on_the_results": {"notes": ["The remaining notes are on the crystal's structure and ground state.", "An estimate puts this formula's other structure higher. It rests on a stored DFT result in our DFT code's r²SCAN, shifted by a fit to the scale of our DFT code's r²SCAN+rVV10. Only the shift depends on a structure that a learned potential relaxed."]}, "run_times": {"this_property": ["Our DFT code, r²SCAN+rVV10 single point with Bader charges (26 atoms, 4×4×4 k-mesh): 17 s on 16 vCPUs (AMD EPYC)."]}}